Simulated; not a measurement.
{"material": "I-42m V₃S(100) on F-43m InAs(110)", "family": "metals on semiconductors and insulators", "design": {"substrate": "InAs", "film": "V3S", "fit": 1}, "method": "One abrupt interface between two stoichiometric slabs in vacuum, at 0 K, with the film strained to the substrate. Indices are on the axes of each space group's standard setting. Each crystal was relaxed beforehand in r²SCAN+rVV10 in VASP. The learned potential PET-MAD ranked its faces and endings, and with D3 chose the arrangement, and but for magnetic metals and some other magnets set the film's thinning and inner displacements and each slab's far face, which DFT holds as they are. r²SCAN+rVV10 in our DFT code (PAW, 480 eV, dipole correction) relaxed up to 6 Å on each side of the interface, and the same atoms of each slab alone, for up to three pairs of endings. The values are those of the pair with the highest work of separation less the cost of its two cuts, which is the potential's less what the bare slabs gain in DFT. Band edges are those of the unstrained bulk crystals in HSE06, plus any spin–orbit shift from r²SCAN in VASP, lined up by the atoms' potentials in each slab's middle, and followed to the interface along any field there.", "check_against_measurements": {"summary": "The barriers were compared with published measurements on 249 pairs, whatever face was measured and with a pair's two barriers related by its measured gap, and were 0.45 eV off for electrons and 0.53 for holes (root mean square), with the largest misses on wide gaps. Their differences between two substrates under one metal beat predicting none, though for electrons only narrowly without the gaps of over 5 eV, but those between two metals on one substrate didn't: they were 0.44 eV off against 0.38, though 70% of those measured at 0.2 eV or more had the right sign. The works were compared with those of 62 pairs, mostly from liquid drops on ceramics or glass and then raised by 28% (the median by which the solid metals' calculated surface energies exceed their liquids' measured surface tensions), and were 0.76 J/m² too high on average, most of all on nitrides, SiC and diamond, and their differences were worse than predicting none (1.04 against 0.54 J/m²). The dipole is unchecked. Where two metals' barriers were calculated to differ by 0.65 eV or more, the measured difference was typically a third of that, so a ranking of metals is the calculation's, and may not hold in real contacts. The 25 electron barriers that were calculated at 0.6 eV or less, with 1.5 eV or more for holes, were 0.5 eV too low on average. About a fifth of the library was added after this comparison: most of its magnets, ordered alloys and semimetals, every crystal of over 24 atoms, and those with Pr, Nd or a noble gas. Eleven electron barriers with those metals, seven of them Cr's, were then 0.77 eV off, or 0.43 without Cr on BN, which was 2.2 eV too low. Three more were stopped unfinished.", "properties": {"electron barrier": {"bar": "missed, with an error in a change of substrate of 0.63 eV, against a bar of 0.40 and 1.31 for predicting no change", "least_change_taken_as_resolved": "0.65 eV"}, "hole barrier": {"bar": "missed, with an error in a change of substrate of 0.80 eV, against a bar of 0.40 and 1.71 for predicting no change", "least_change_taken_as_resolved": "0.8 eV"}}, "failed": {"a barrier's change between two metals on one substrate": "an error of 0.44 eV, against a bar of 0.40 and 0.38 for predicting no change", "work of separation": "an error in a change of 1.04 J/m², against a bar of 0.45 and 0.54 for predicting no change"}}, "known_limit": "Against measurements of liquid metals on crystals with a gap, this method's works of separation did worse than predicting no change. They are those of ideal, clean faces, and can be many times the measured ones, above all on diamond, SiC and nitrides. Our DFT code often warns that a k-mesh, which is shifted off Γ, lacks the crystal's symmetry. For 107 bulk crystals with that warning, the HSE06 gaps were within 0.1 eV of VASP's. Its effect on the slabs is untested.", "warnings": ["Nothing tests how far the two crystals would react in time, or whether this interface could be grown. Other faces, endings or oxygen contents can give very different values."], "caution": "Some of these results are doubtful; see the notes after them.", "substrate": {"formula": "InAs", "space_group": "F-43m", "lattice_lengths_A": [6.088, 6.088, 6.088], "face": "(110)", "cells_in_the_ending": 1, "outer_planes_before_relaxing": "InAs, InAs at 2.2 Å", "on_the_relaxed_bare_face": "each element's outermost atom lies at a depth of 0.0 Å for As and 0.7 Å for In", "hse06_gap_eV": 0.29, "r2scan_rvv10_gap_without_spin_orbit_coupling_eV": 0.12, "spin_orbit_coupling_included": true, "bare_ionisation_energy_eV": 5.13, "bare_electron_affinity_eV": 4.84}, "film": {"formula": "V3S", "space_group": "I-42m", "lattice_lengths_A": [9.382, 9.382, 4.521], "face": "(100)", "cells_in_the_ending": 1, "outer_planes_before_relaxing": "V₂S, V at 0.7 Å, V₂ at 1.1 Å, V₂S₂ at 2.0 Å", "on_the_relaxed_bare_face": "each element's outermost atom lies at a depth of 0.0 Å for S and 0.3 Å for V", "note": "The lattice lengths are the unstrained crystal's, and the bare levels the strained film's.", "bare_work_function_eV": 3.7}, "fit": "2 cells of V₃S(100) on 3 of InAs(110), with [001] along [1-10], in 78.6 Å² and 162 atoms; the film is strained by −2.7% and −4.8% in the plane and +4.4% along its normal", "values": {"electron_barrier_eV": -0.28, "hole_barrier_eV": 0.57, "work_of_separation_J_per_m2": 1.85, "shortest_distance_across_A": 2.44, "interface_dipole_eV": -0.85}, "standard_errors": {"electron_barrier_eV": 0.28, "hole_barrier_eV": 0.28, "interface_dipole_eV": 0.28}, "definitions": {"electron_barrier_eV": "The substrate's conduction edge less the Fermi level.", "hole_barrier_eV": "The Fermi level less the substrate's valence edge.", "work_of_separation_J_per_m2": "The energy to part the interface into two relaxed slabs, with the film still strained.", "shortest_distance_across_A": "The shortest distance between an atom of the substrate and one of the film.", "interface_dipole_eV": "How far joining raises the film's levels against the substrate's, from where a common vacuum level puts them.", "standard_errors": "Rough allowances for tied endings, a field in a slab, charge in r²SCAN's bands or a semimetal's gap on the k-mesh. They aren't statistical, and leave out the method's own error."}, "search": ["the learned potential PET-MAD, with D3's dispersion, relaxed 30 placings of 3 pairs of endings, and has a work of separation of 2.07 J/m² for this one", "InAs ends, before relaxing and in one cell of its face, in InAs, InAs at 2.2 Å", "V₃S ends, before relaxing and in one cell of its face, in V₂S, V at 0.7 Å, V₂ at 1.1 Å, V₂S₂ at 2.0 Å"], "other_endings": ["in the same DFT with V₃S ending in V₂, V₂S₂ at 0.9 Å, V₂ at 1.7 Å, V at 2.2 Å, which ranks 0.09 J/m² behind: electron barrier −0.49 eV, hole barrier 0.79 eV, dipole −0.57 eV and work of separation 1.77 J/m², with a bare work function of 3.78 eV for V₃S and V–As nearest across (its joined cell's furthest atom, of In, moved 1.38 Å; less sure, for charge in r²SCAN's own bands, a negative barrier and a rearranged joined cell)", "in the same DFT with V₃S ending in V, V₂S at 0.6 Å, V₂S at 1.4 Å, V at 2.0 Å, which ranks 0.19 J/m² behind: electron barrier −0.33 eV, hole barrier 0.62 eV, dipole −0.26 eV and work of separation 1.47 J/m², with a bare work function of 4.24 eV for V₃S and V–As nearest across (its joined cell's furthest atom, of In, moved 1.37 Å; less sure, for charge in r²SCAN's own bands, a negative barrier, a rearranged joined cell and a rearranged bare slab)"], "bonding": "shortest distance across 2.44 Å (V–As, the film's atom first); contacts within 1.17 times their covalent radii and 0.7 Å of both atoms' shortest: V–As 14.0 per nm² at 2.44–2.89 Å, S–In 1.3 per nm² at 2.74 Å, V–In 11.4 per nm² at 2.77–3.31 Å", "structure": {"cell_A": [[4.305, 0.0, 0.0], [0.0, 18.263, 0.0], [0.0, 0.0, 50.4]], "symbols": "In As In As In As In As In As In As In As In As In As In As In As In As In As In As In As In As In As In As In As In As In As In As In As In As In As In As In As In As In As In As In As In As In As S V V V V V V V S S V V V V V S S V V V V V V V S S V V V V V S S V V V V V V V S S V V V V V S S V V V V V V V S S V V V V V S S V V V V V V V S S V V V V V S S V V V V V V V S S V V V V V S", "substrate_atoms": 66, "positions_from_the_learned_potential_A": [[0.0, 0.43, 7.35], [2.16, 1.72, 6.62], [2.16, 3.03, 8.93], [0.01, 4.55, 9.06], [0.0, 0.02, 11.21], [2.16, 1.55, 11.15], [2.15, 3.04, 13.32], [0.0, 4.57, 13.32], [4.3, 6.09, 15.48], [2.15, 1.52, 15.48], [2.15, 3.04, 17.63], [4.3, 4.57, 17.63], [0.0, 0.0, 19.78], [2.15, 1.52, 19.78], [2.15, 3.04, 21.93], [0.0, 4.57, 21.93], [4.26, 0.05, 24.04], [2.11, 1.57, 24.16], [2.02, 3.08, 26.33], [4.18, 4.73, 26.44], [3.11, 17.73, 28.37], [1.84, 2.09, 28.93], [0.0, 6.52, 7.35], [2.16, 7.81, 6.62], [2.16, 9.12, 8.93], [0.01, 10.64, 9.06], [0.0, 6.11, 11.21], [2.16, 7.64, 11.15], [2.15, 9.13, 13.32], [0.0, 10.65, 13.32], [4.3, 12.18, 15.48], [2.15, 7.61, 15.48], [2.15, 9.13, 17.63], [4.3, 10.65, 17.63], [0.0, 6.09, 19.78], [2.15, 7.61, 19.78], [2.15, 9.13, 21.93], [0.0, 10.65, 21.93], [0.01, 6.06, 24.09], [2.18, 7.59, 24.07], [2.28, 9.04, 26.31], [0.15, 10.61, 26.24], [2.01, 6.33, 27.63], [3.17, 8.63, 29.2], [0.0, 12.61, 7.35], [2.16, 13.9, 6.62], [2.16, 15.21, 8.93], [0.01, 16.73, 9.06], [0.0, 12.2, 11.21], [2.16, 13.73, 11.15], [2.15, 15.22, 13.32], [0.0, 16.74, 13.32], [4.3, 18.26, 15.48], [2.15, 13.7, 15.48], [2.15, 15.22, 17.63], [4.3, 16.74, 17.63], [0.0, 12.18, 19.78], [2.15, 13.7, 19.78], [2.15, 15.22, 21.93], [0.0, 16.74, 21.93], [0.02, 12.12, 24.08], [2.16, 13.63, 24.04], [2.22, 15.25, 26.05], [0.03, 16.8, 26.19], [0.62, 12.15, 28.33], [2.61, 13.93, 28.32], [4.24, 6.47, 43.78], [3.2, 9.63, 43.48], [0.96, 3.37, 43.47], [2.09, 6.48, 42.95], [0.97, 10.24, 42.53], [3.19, 2.74, 42.53], [4.25, 5.19, 41.68], [4.22, 7.79, 41.71], [2.08, 4.55, 41.75], [2.09, 8.42, 41.77], [0.94, 2.77, 40.73], [3.22, 10.21, 40.74], [2.09, 6.49, 40.33], [3.11, 3.81, 39.79], [1.05, 9.15, 39.8], [4.24, 6.51, 39.64], [2.08, 1.91, 38.89], [0.97, 4.65, 38.73], [3.19, 8.35, 38.72], [4.23, 11.06, 38.21], [3.11, 5.65, 37.75], [1.06, 7.33, 37.75], [2.08, 9.76, 36.83], [2.08, 3.23, 36.83], [4.23, 9.14, 36.83], [4.24, 3.85, 36.84], [3.1, 7.33, 35.92], [1.06, 5.66, 35.92], [4.24, 11.06, 35.45], [1.03, 8.39, 34.98], [3.23, 4.68, 34.92], [2.09, 1.81, 34.76], [4.22, 6.65, 34.01], [3.15, 9.05, 33.81], [1.09, 3.72, 33.91], [2.06, 6.45, 33.3], [0.89, 10.14, 32.89], [3.23, 2.73, 32.92], [4.23, 5.18, 32.14], [4.14, 7.72, 31.62], [2.08, 4.5, 31.93], [1.95, 8.35, 31.91], [0.92, 2.7, 31.14], [3.12, 10.18, 31.22], [2.17, 6.48, 30.49], [3.32, 3.71, 30.13], [1.0, 9.6, 30.03], [0.01, 5.82, 29.9], [4.24, 15.6, 43.78], [3.2, 0.5, 43.48], [0.96, 12.5, 43.47], [2.09, 15.61, 42.95], [0.97, 1.11, 42.53], [3.19, 11.87, 42.53], [4.25, 14.32, 41.68], [4.22, 16.92, 41.71], [2.08, 13.68, 41.75], [2.09, 17.55, 41.77], [0.94, 11.9, 40.73], [3.22, 1.08, 40.74], [2.09, 15.62, 40.33], [3.11, 12.94, 39.79], [1.05, 0.02, 39.8], [4.24, 15.64, 39.64], [2.08, 11.04, 38.89], [0.97, 13.78, 38.73], [3.19, 17.48, 38.72], [4.23, 1.93, 38.21], [3.11, 14.79, 37.75], [1.06, 16.46, 37.75], [2.08, 0.63, 36.83], [2.08, 12.36, 36.83], [4.23, 0.0, 36.83], [4.24, 12.98, 36.84], [3.1, 16.46, 35.92], [1.06, 14.79, 35.92], [4.24, 1.93, 35.45], [1.01, 17.5, 34.95], [3.2, 13.79, 34.95], [2.07, 10.89, 34.77], [4.26, 15.65, 34.07], [3.19, 0.01, 33.82], [1.04, 12.88, 33.95], [2.1, 15.6, 33.35], [1.01, 1.01, 32.84], [3.16, 11.88, 32.99], [4.2, 14.28, 32.06], [0.07, 16.85, 32.06], [2.06, 13.66, 31.98], [2.24, 17.49, 31.86], [0.83, 11.86, 31.2], [3.27, 1.07, 30.92], [2.32, 15.44, 30.51], [2.92, 12.47, 30.23], [1.04, 18.26, 30.07], [0.19, 15.92, 29.93]], "relaxed_positions_A": [[0.0, 0.43, 7.35], [2.16, 1.72, 6.62], [2.16, 3.03, 8.93], [0.01, 4.55, 9.06], [0.0, 0.02, 11.21], [2.16, 1.55, 11.15], [2.15, 3.04, 13.32], [0.0, 4.57, 13.32], [4.3, 6.09, 15.48], [2.15, 1.52, 15.48], [2.15, 3.04, 17.63], [4.3, 4.57, 17.63], [0.0, 0.0, 19.78], [2.15, 1.52, 19.78], [2.15, 3.04, 21.93], [0.0, 4.57, 21.93], [4.25, 0.04, 24.07], [2.09, 1.57, 24.17], [1.95, 3.11, 26.37], [4.12, 4.76, 26.47], [3.28, 17.77, 28.43], [1.58, 2.14, 28.98], [0.0, 6.52, 7.35], [2.16, 7.81, 6.62], [2.16, 9.12, 8.93], [0.01, 10.64, 9.06], [0.0, 6.11, 11.21], [2.16, 7.64, 11.15], [2.15, 9.13, 13.32], [0.0, 10.65, 13.32], [4.3, 12.18, 15.48], [2.15, 7.61, 15.48], [2.15, 9.13, 17.63], [4.3, 10.65, 17.63], [0.0, 6.09, 19.78], [2.15, 7.61, 19.78], [2.15, 9.13, 21.93], [0.0, 10.65, 21.93], [-0.02, 6.07, 24.12], [2.15, 7.61, 24.06], [2.25, 9.04, 26.34], [0.12, 10.62, 26.24], [1.95, 6.43, 27.7], [3.21, 8.69, 29.26], [0.0, 12.61, 7.35], [2.16, 13.9, 6.62], [2.16, 15.21, 8.93], [0.01, 16.73, 9.06], [0.0, 12.2, 11.21], [2.16, 13.73, 11.15], [2.15, 15.22, 13.32], [0.0, 16.74, 13.32], [4.3, 18.26, 15.48], [2.15, 13.7, 15.48], [2.15, 15.22, 17.63], [4.3, 16.74, 17.63], [0.0, 12.18, 19.78], [2.15, 13.7, 19.78], [2.15, 15.22, 21.93], [0.0, 16.74, 21.93], [0.0, 12.12, 24.1], [2.14, 13.64, 24.04], [2.17, 15.2, 26.11], [-0.02, 16.76, 26.19], [0.73, 12.05, 28.38], [2.72, 13.89, 28.37], [4.3, 6.4, 43.89], [3.26, 9.57, 43.59], [1.03, 3.3, 43.58], [2.15, 6.41, 43.07], [1.04, 10.18, 42.65], [3.25, 2.67, 42.65], [4.32, 5.12, 41.8], [4.28, 7.72, 41.82], [2.14, 4.49, 41.86], [2.15, 8.36, 41.89], [1.01, 2.7, 40.85], [3.28, 10.14, 40.86], [2.15, 6.43, 40.44], [3.17, 3.75, 39.9], [1.11, 9.09, 39.92], [4.3, 6.44, 39.75], [2.15, 1.85, 39.01], [1.03, 4.58, 38.84], [3.25, 8.28, 38.84], [4.3, 10.99, 38.33], [3.17, 5.59, 37.87], [1.13, 7.27, 37.86], [2.15, 9.7, 36.95], [2.15, 3.16, 36.95], [4.3, 9.07, 36.95], [4.3, 3.79, 36.95], [3.17, 7.27, 36.03], [1.12, 5.59, 36.03], [4.3, 11.0, 35.57], [1.07, 8.28, 35.06], [3.29, 4.61, 35.02], [2.16, 1.81, 34.87], [4.26, 6.53, 34.12], [3.17, 9.06, 33.99], [1.15, 3.68, 34.03], [2.11, 6.42, 33.39], [0.96, 10.15, 33.04], [3.3, 2.69, 32.99], [4.27, 5.14, 32.21], [4.19, 7.66, 31.78], [2.13, 4.48, 32.01], [2.0, 8.33, 32.09], [0.99, 2.67, 31.31], [3.2, 10.15, 31.37], [2.19, 6.51, 30.6], [3.32, 3.73, 30.15], [1.04, 9.6, 30.19], [0.04, 5.81, 30.0], [4.3, 15.53, 43.89], [3.26, 0.44, 43.59], [1.03, 12.43, 43.58], [2.15, 15.54, 43.07], [1.04, 1.05, 42.65], [3.25, 11.81, 42.65], [4.32, 14.25, 41.8], [4.28, 16.85, 41.82], [2.14, 13.62, 41.86], [2.15, 17.49, 41.89], [1.01, 11.83, 40.85], [3.28, 1.01, 40.86], [2.15, 15.56, 40.44], [3.17, 12.88, 39.9], [1.11, -0.04, 39.92], [4.3, 15.57, 39.75], [2.15, 10.98, 39.01], [1.03, 13.71, 38.84], [3.25, 17.41, 38.84], [4.3, 1.86, 38.33], [3.17, 14.72, 37.87], [1.13, 16.4, 37.86], [2.15, 0.57, 36.95], [2.15, 12.29, 36.95], [4.3, -0.06, 36.95], [4.3, 12.92, 36.95], [3.17, 16.4, 36.03], [1.12, 14.72, 36.03], [4.3, 1.87, 35.57], [1.05, 17.42, 35.03], [3.26, 13.74, 35.03], [2.13, 10.96, 34.89], [4.34, 15.55, 34.14], [3.22, -0.02, 33.98], [1.11, 12.89, 34.01], [2.19, 15.56, 33.39], [1.07, 0.97, 32.95], [3.24, 11.86, 33.09], [4.28, 14.29, 32.04], [0.21, 16.85, 32.18], [2.15, 13.62, 32.02], [2.39, 17.55, 31.93], [0.92, 11.83, 31.25], [3.36, 1.16, 30.77], [2.38, 15.44, 30.6], [3.03, 12.41, 30.29], [1.16, 18.2, 30.16], [0.25, 15.94, 30.01]], "largest_force_eV_per_A": 0.077}, "notes_on_the_results": {"warnings": ["r²SCAN all but closes InAs's gap, so its edges are less sure.", "The Fermi level has reached r²SCAN's own conduction band, whose carriers hold it back, so the barriers are less sure. The edges are read just behind the relaxed atoms.", "A negative barrier's size isn't reliable, since the edges were corrected after the charge had settled, and the k-mesh misses the band's extremum. It means that there is little or no barrier, and that the other is about the gap.", "The joined cell has rearranged, moving an atom of In in InAs by 2.1 Å, and another search could end elsewhere."]}, "run_times": ["structure search with the learned potential PET-MAD and D3 (162 atoms): 458 s on 16 vCPUs (AMD EPYC).", "r²SCAN+rVV10 potentials and edges of a bulk crystal in our DFT code (2 atoms): 4 s on 16 vCPUs (AMD EPYC).", "HSE06 band edges of a bulk crystal in our DFT code (2 atoms): 6 s on 16 vCPUs (AMD EPYC).", "r²SCAN+rVV10 relaxation of a slab in our DFT code, 7 runs (66 to 162 atoms): 172 to 2,086 s each on 16 vCPUs (AMD EPYC, Intel Xeon).", "r²SCAN+rVV10 single point of a slab in our DFT code, 3 runs (162 atoms): 313 to 359 s each on 60 vCPUs (Intel Xeon).", "r²SCAN+rVV10 single point of a slab in our DFT code, 4 runs (66 to 96 atoms): 108 to 300 s each on 16 vCPUs (AMD EPYC, Intel Xeon)."]}